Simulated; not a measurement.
{"formula": "LaYSb", "space_group": "I4/mmm", "property": "magnetic ground state among collinear orders", "method": {"name": "r²SCAN+rVV10", "program": "dft", "known_error": "On metals with no moment on V to Ni or in an f shell in our tests, it told rightly whether a magnet has a net moment or is an antiferromagnet in 4 of 7, gave moments to 7 of 18 that have no magnetic order, and made weak magnets' moments several times too large. Its competing phases and elements may have used any of our builds. Put on one zero, their energies agreed within 0.13 meV per atom in nine of ten, but about one magnetic run in fifty ended in another state."}, "notes": ["The moments are spins alone, and a site's is that within a sphere whose radius is about 0.4 of its atom's shortest bond.", "The values with spin–orbit coupling rest on a further run, with no atom moved and the spins started along c. All the others leave it out.", "The polarisation is averaged over about 0.1 eV.", "r²SCAN+rVV10 can give a metal moments that are too large, or that the real one lacks, and can choose the wrong order."], "caution": "Some of these results are doubtful; see the notes after them.", "structure": {"cell": {"a": 4.608, "c": 17.597}, "sites": [["La", "4e", 0, 0, 0.1789], ["Y", "4c", 0, 0.5, 0], ["Sb", "4e", 0, 0, 0.3714]], "relaxed_in": "r²SCAN+rVV10", "starting_structure": "a guess, made by putting other elements into another crystal's structure, and relaxing or resizing it with learned potentials"}, "values": {"magnetic_order": "ferromagnetic", "kind_of_order_is_decided_in_this_method": true, "net_moment_μB_per_formula_unit": 1.64, "magnetisation_T": 0.21, "site_moments_μB": {"La": 0.34, "Y": 0.48, "Sb": -0.04}, "spin_polarisation_at_fermi_level_percent": 9, "with_spin_orbit": {"sizes_of_spin_moments_μB": {"La": 0.31, "Y": 0.45}, "net_spin_moment_μB_per_formula_unit": 1.52}, "without_it_on_the_same_k_points": {"sizes_of_spin_moments_μB": {"La": 0.31, "Y": 0.45}, "net_spin_moment_μB_per_formula_unit": 1.52}, "list_of_orders": [{"order": "parallel spins", "energy_meV_per_magnetic_atom": 0}, {"order": "another order (0.4 μB on only half of the La)", "energy_meV_per_magnetic_atom": 10.1}, {"order": "another order (0.1 μB on La)", "energy_meV_per_magnetic_atom": 19.7}]}, "ground_state": {"method": "r²SCAN+rVV10", "program": "dft", "energy_above_hull_meV_per_atom": 2}, "notes_on_the_results": {"notes": ["By their coarse meshes of k-points, the list's energies can be several meV off.", "This is the lowest state found from 13 collinear starts. The list's distances and energies, per La or Y atom, are from rougher runs with fewer k-points, on the structure relaxed from parallel spins. With the two compared states relaxed and with the full k-points, the best other state lies 6.7 meV per La or Y atom higher. The list leaves out further states, from +26 up."]}}